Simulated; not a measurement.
{"film": "amorphous In–Ga–Zn oxide (In:Ga:Zn = 1:4:1)", "defect": "an oxygen vacancy", "series": "Oxygen vacancies in amorphous In–Ga–Zn oxide (In:Ga:Zn = 1:4:1), from site to site", "method": "Plane-wave PAW DFT in our DFT code, at the one k-point (¼, ¼, ¼) and at the film's own fixed lattice. r²SCAN found the structures, with the middle of a smooth cutoff at 330 eV in the searches and then at 540 eV. HSE06, DD-PBE0 and HISS are single points at those structures, at 510 eV. DD-PBE0 has 1/ε∞ = 0.294 of exact exchange, by the film's calculated ε∞, and HISS is a double range-separated hybrid. An even number of electrons was relaxed without spin, and then tested for a lower magnetic state in r²SCAN, but in the hybrids only at saddles with a narrow gap. \"HSE06, relaxed\" is no single point, but has each structure converged again in HSE06. At each charge DFT relaxed starting structures about the site, and for a full shell that stayed there a learned potential proposed more. The lowest form at the site was taken, which needn't be the lowest in the cell. Where hops were searched, it then settled, step by step, into any lower minimum that it reaches with its electrons kept, either over less than 0.2 eV or, if that minimum is no hop away, by a way no higher than its lowest hop. Values are for the settled form unless they say otherwise. A vacancy lies at that O site of the perfect film which is left over when all O are matched to those by the least movement, so it can move while trapped electrons stay on some of the same metals. An ionised one often settles at another site, and its main level then includes that move. Annealing, which wasn't done, would let an ionised one find lower sites and the glass close up further about it, and so raise its levels. A hop moves an O or H by over 1.5 Å to another site, or changes what an H is bonded to. It keeps any trapped electrons at every minimum and saddle on its way, and in r²SCAN has a barrier back of at least 0.15 eV. Its barrier is r²SCAN's highest saddle over the start, with no zero-point energy or correction for images. Where it has several, those within 0.1 eV of that one were tested too, and some lower ones, as where its prefactor is large. Its rate adds the waiting time over any of them that lengthens the wait by a quarter or more in some method. An untested one may still be the slowest. A rate is along that one way, and counts no time in any minimum but the start. A hop's end may fall further. A single hop may be undone, so these aren't the activation energies of diffusion. Climbing-image nudged elastic bands (NEBs) ran towards the likeliest neighbouring minima. A saddle was sought at each hump, and any that converged was relaxed down both sides, until saddles, or NEBs with no hump, joined the two ends, or a few rounds had run. The lowest hops found are given, with each sort of end in turn. Rates are from harmonic transition-state theory with quantum modes and no thermal expansion, times Skodje and Truhlar's tunnelling factor for a parabolic barrier. A prefactor is one saddle's rate divided by exp(−barrier/kT), so it includes the zero-point energy, which the barrier leaves out. Every method's rate has r²SCAN's prefactor, in which any other mode within 15 cm⁻¹ of zero counts as 15. The modes are the whole cell's, at the lower cutoff. Structures and charges are r²SCAN's. In, Ga and Zn count as bonded to O within 2.65, 2.35 and 2.5 Å, and to H within 2.45, 2.2 and 2.25. A bond to O is broken or made if it passes that by 0.15 Å on both sides. Coordinates are in Å from the O, the vacant site, the H or the middle of two H.", "film's_making": "The film is modelled by 8 cubic, periodic and stoichiometric cells of 174 atoms, with no surface and no hydrogen of their own. A learned potential cooled each from a melt, at 10 K/ps from 1,900 to 700 K, at no pressure. r²SCAN relaxed the cells to zero pressure, though a cube keeps a shear stress of about 1 GPa, and aged them: it put a vacancy (neutral, and +2) or a proton at each O, or a hydride beside each metal atom, relaxed, undid that and relaxed again, and kept any form that was over 0.04 eV lower with no O–O or metal–metal bond. A wider search can still find lower ones. A sputtered or ALD film isn't made so, and its structure may differ.", "known_errors": "At 34 sites r²SCAN's search was repeated with twice the effort and another seed. Of their 50 lowest barriers, 37 stayed within 0.05 eV. The rest moved by a median of 24%, and three several-fold, mostly as the defect began in another form. At the full cutoff and with opposite finite differences, 12 hops' r²SCAN prefactors moved by 0.08 of a decade (root mean square; 20%), but the harmonic approximation itself wasn't tested. Converged again in cells eight times as large, in r²SCAN at the lower cutoff, 61 barriers moved by 0.10 eV (root mean square; 12% of their mean), and most where the defect rearranges the film widely. Nine more had saddles whose filled level lay over r²SCAN's conduction edge or within 0.3 eV of it, and at least four of those ionised. Even with their electrons kept at the defect, the nine fell by 25% on average (17% in HSE06 at those structures), and two by over 75%. At the same structures, 31 r²SCAN barriers differed in VASP by 0.05 eV (root mean square; 6%). Against the RPA at the same structures, 36 barriers of defects with H were on average 12% lower in r²SCAN, and 7 to 8% in HSE06 and DD-PBE0, while HISS's scattered by 12%. For 24 of bare vacancies, the root mean square difference was 5% in HSE06 and DD-PBE0, 10% in r²SCAN and 14% in HISS. ", "lab_check": "We found no measured barrier or rate that is known to be this defect's, so these values are unchecked. Models of films' anneals and transistors' drift that were built on like calculations have missed their tests against measurements.", "cell": {"atoms": "In12 Ga48 Zn12 O102", "side_Å": 12.82, "film's_density_g/cm³": 5.53}, "site": "cell 2, site 131 (InGa), an O that was chosen at random, apart from its cell's others", "charges": [{"charge": "+2", "start": {"vacant_O_site_in_the_perfect_film,_which_isn't_the_chosen_one": {"its_metals_(and_how_many_O_each_has)": "Ga at 1.87 Å (4 O), Ga at 1.96 Å (5 O), Ga at 2.03 Å (6 O)", "Bader_charge_e": -1.32, "electron's_potential_energy_over_the_mean_at_O_eV": 0.59}}, "search": "26 relaxations at neighbouring places, 52 NEBs and 43 saddles", "hops": [{"hop": "the vacancy moves", "saddles_on_the_way": 1, "film's_change": {"furthest_move": "O by 1.98 Å", "move_over_0.5_Å": "5 O, 2 Ga and 1 Zn", "bonds_broken": "5 Ga–O and 1 Zn–O", "bonds_made": "1 Ga–O and 1 Zn–O"}, "saddle": {"its_unstable_mode_moves_most": "O", "moving_O's_metals": "Ga at 1.85 Å (4 O), Ga at 1.88 Å (5 O)", "atoms_within_3.5_Å_of_the_moving_O_xyz": "O 0.00 0.00 0.00; Ga -0.48 1.77 -0.26; Ga -0.62 -0.67 -1.64; O -1.43 1.15 -1.74; Ga 2.55 -0.49 0.62; Ga -2.16 -1.38 0.82; O 1.50 0.36 2.40; O -1.99 -1.81 -0.98; O 2.65 1.16 -0.17; O 1.70 -2.01 1.24; O 0.49 -2.22 -1.84; O -1.47 2.60 1.04; O 0.81 2.96 -0.96; In 0.54 -1.39 2.89; O -1.22 -2.12 2.18; Ga 2.15 1.96 -1.74; O -3.13 0.12 1.50", "imaginary_wavenumber_cm⁻¹": 103}, "end": {"metals_about_the_emptied_site": "Ga3"}, "end_over_the_start_eV": {"r²SCAN": 0.7, "HSE06": 0.74, "DD-PBE0": 0.79, "HISS": 0.88, "HSE06, relaxed": 0.74}, "barrier_eV": {"r²SCAN": 0.87, "HSE06": 0.91, "DD-PBE0": 0.95, "HISS": 1.01, "HSE06, relaxed": 0.91}, "barrier's_range_across_methods": {"eV": 0.14, "percent_of_their_mean": 15}, "zero-point_change_eV": -0.05, "rates": {"100 °C": {"prefactor_THz": 87.0, "log10_of_the_rate_per_second": {"r²SCAN": 2.2, "HSE06": 1.7, "DD-PBE0": 1.1, "HISS": 0.3, "HSE06, relaxed": 1.6}, "range_in_decades": 1.9}, "250 °C": {"prefactor_THz": 77.0, "log10_of_the_rate_per_second": {"r²SCAN": 5.5, "HSE06": 5.1, "DD-PBE0": 4.7, "HISS": 4.1, "HSE06, relaxed": 5.1}, "range_in_decades": 1.4}, "400 °C": {"prefactor_THz": 73.0, "log10_of_the_rate_per_second": {"r²SCAN": 7.4, "HSE06": 7.1, "DD-PBE0": 6.8, "HISS": 6.3, "HSE06, relaxed": 7.0}, "range_in_decades": 1.1}}}, {"hop": "the vacancy moves", "saddles_on_the_way": 2, "at_the_highest": "a rearrangement on the way", "film's_change": {"furthest_move": "O by 2.40 Å", "move_over_0.5_Å": "5 O", "bonds_broken": "3 Ga–O and 1 Zn–O", "bonds_made": "4 Ga–O"}, "saddle": {"its_unstable_mode_moves_most": "O", "moving_O's_metals": "In at 2.12 Å (5 O), Ga at 2.15 Å (6 O), Ga at 2.17 Å (6 O), Ga at 2.30 Å (5 O)", "atoms_within_3.5_Å_of_the_moving_O_xyz": "O 0.00 0.00 0.00; In 0.84 -1.58 1.13; Ga 0.63 1.27 -1.62; Ga 0.83 1.73 1.02; Ga -1.62 -1.50 -0.66; O 2.31 0.88 -0.56; O -0.19 2.51 -0.47; O -0.80 -2.60 0.53; O -2.79 -0.15 -0.03; O -0.84 1.88 1.97; Ga -2.33 1.06 1.27; O -0.78 0.73 -2.86; O 2.22 -2.07 -0.40; O -0.29 -0.83 2.94; O 1.69 -0.05 -2.87; Ga 3.01 -0.69 -1.39; O -1.31 -1.95 -2.46", "imaginary_wavenumber_cm⁻¹": 151}, "end": {"metals_about_the_emptied_site": "Ga2Zn"}, "end_over_the_start_eV": {"r²SCAN": 0.67, "HSE06": 0.65, "DD-PBE0": 0.66, "HISS": 0.69, "HSE06, relaxed": 0.65}, "barrier_eV": {"r²SCAN": 1.05, "HSE06": 1.02, "DD-PBE0": 1.03, "HISS": 1.03, "HSE06, relaxed": 1.01}, "barrier's_range_across_methods": {"eV": 0.04, "percent_of_their_mean": 4}, "zero-point_change_eV": -0.02, "rates": {"100 °C": {"prefactor_THz": 68.0, "log10_of_the_rate_per_second": {"r²SCAN": -0.3, "HSE06": 0.1, "DD-PBE0": -0.1, "HISS": -0.1, "HSE06, relaxed": 0.2}, "range_in_decades": 0.6}, "250 °C": {"prefactor_THz": 73.0, "log10_of_the_rate_per_second": {"r²SCAN": 3.8, "HSE06": 4.1, "DD-PBE0": 3.9, "HISS": 3.9, "HSE06, relaxed": 4.2}, "range_in_decades": 0.4}, "400 °C": {"prefactor_THz": 75.0, "log10_of_the_rate_per_second": {"r²SCAN": 6.0, "HSE06": 6.3, "DD-PBE0": 6.2, "HISS": 6.1, "HSE06, relaxed": 6.3}, "range_in_decades": 0.3}}}, {"hop": "the vacancy moves", "saddles_on_the_way": 5, "at_the_highest": "a rearrangement on the way", "film's_change": {"furthest_move": "O by 1.71 Å", "move_over_0.5_Å": "11 O and 3 Ga", "bonds_broken": "1 In–O and 7 Ga–O", "bonds_made": "1 In–O and 9 Ga–O"}, "saddle": {"its_unstable_mode_moves_most": "Ga", "moving_O's_metals": "Ga at 1.96 Å (5 O), In at 2.08 Å (5 O), Zn at 2.11 Å (4 O)", "atoms_within_3.5_Å_of_the_moving_O_xyz": "O 0.00 0.00 0.00; Ga 0.23 -1.08 1.62; In 0.35 1.30 -1.58; Zn -1.78 -1.07 -0.38; Ga 2.53 0.16 0.48; O -0.90 -2.44 0.80; O -0.79 0.18 2.63; O 2.04 -1.36 1.28; Ga -1.91 1.33 1.76; O -0.81 2.64 1.08; O -1.35 -1.64 -2.14; O -2.97 0.40 0.48; O 2.69 1.08 -1.06; O 2.19 1.69 1.46; O 0.92 -0.07 -3.08; O -1.55 2.08 -2.15; Zn 0.51 -1.96 -2.71", "imaginary_wavenumber_cm⁻¹": 102}, "end": {"metals_about_the_emptied_site": "Ga3"}, "end_over_the_start_eV": {"r²SCAN": 0.92, "HSE06": 1.0, "DD-PBE0": 1.03, "HISS": 1.14, "HSE06, relaxed": 1.0}, "barrier_eV": {"r²SCAN": 1.17, "HSE06": 1.18, "DD-PBE0": 1.17, "HISS": 1.18, "HSE06, relaxed": 1.17}, "barrier's_range_across_methods": {"eV": 0.01, "percent_of_their_mean": 1}, "zero-point_change_eV": 0.0, "rates": {"100 °C": {"prefactor_THz": 27.0, "log10_of_the_rate_per_second": {"r²SCAN": -2.3, "HSE06": -2.5, "DD-PBE0": -2.4, "HISS": -2.5, "HSE06, relaxed": -2.4}, "range_in_decades": 0.1}, "250 °C": {"prefactor_THz": 32.0, "log10_of_the_rate_per_second": {"r²SCAN": 2.3, "HSE06": 2.2, "DD-PBE0": 2.2, "HISS": 2.2, "HSE06, relaxed": 2.2}, "range_in_decades": 0.1}, "400 °C": {"prefactor_THz": 35.0, "log10_of_the_rate_per_second": {"r²SCAN": 4.8, "HSE06": 4.7, "DD-PBE0": 4.8, "HISS": 4.7, "HSE06, relaxed": 4.8}, "range_in_decades": 0.1}}, "notes": ["In HISS there is little or no barrier back, so the end wouldn't last."]}]}, {"charge": "0", "start": {"vacant_O_site_in_the_perfect_film": {"its_metals_(and_how_many_O_each_has)": "Ga at 1.80 Å (4 O), In at 2.03 Å (5 O)", "Bader_charge_e": -1.29, "electron's_potential_energy_over_the_mean_at_O_eV": 0.83}, "trapped_electrons": {"of_the_highest_filled_level": "Ga with 3 O has 22% (and gains 0.63 e), In with 4 O has 18% (and gains 0.52 e)", "closest_of_those_metals": "Ga–In at 2.67 Å, against 3.26 in the perfect film"}}, "search": "12 relaxations at neighbouring places, 16 NEBs and 13 saddles", "ionising": "It can give electrons to the conduction band. In r²SCAN the lowest such way found has its top 1.05 eV over the start. That is only an upper bound, and has no rate, since the band lies well over its true edge at this k-point. That way is lower than any hop that was found at this charge, so in r²SCAN it would probably ionise first.", "hops": [{"hop": "the vacancy moves", "saddles_on_the_way": 1, "film's_change": {"furthest_move": "O by 2.54 Å", "move_over_0.5_Å": "1 O", "bonds_broken": "1 Ga–O and 1 Zn–O", "bonds_made": "1 In–O and 1 Ga–O"}, "saddle": {"its_unstable_mode_moves_most": "O", "moving_O's_metals": "Ga at 1.89 Å (4 O), Zn at 2.02 Å (4 O), Ga at 2.12 Å (4 O)", "atoms_within_3.5_Å_of_the_moving_O_xyz": "O 0.00 0.00 0.00; Ga 0.91 -1.43 -0.83; Zn 1.19 1.61 -0.22; Ga -1.03 0.95 1.58; O -0.21 2.42 0.84; Ga 0.20 0.68 -2.67; In -1.37 -1.98 1.36; O -0.08 -2.79 -0.11; O -2.42 -0.93 -1.11; O 2.69 -1.35 -0.31; O -1.11 1.93 -2.22; Ga -2.57 0.87 -1.63; O 2.92 1.43 0.73", "imaginary_wavenumber_cm⁻¹": 312}, "end": {"trapped_electrons": {"of_the_highest_filled_level": "Ga with 3 O has 17% (and gains 0.69 e), Ga with 4 O has 11% (and gains 0.42 e), Zn with 3 O has 9% (and gains 0.19 e)", "closest_of_those_metals": "Ga–Ga at 2.59 Å, against 3.18 in the perfect film"}, "metals_about_the_emptied_site": "Ga2Zn"}, "end_over_the_start_eV": {"r²SCAN": 0.85, "HSE06": 0.94, "DD-PBE0": 1.0, "HISS": 1.11, "HSE06, relaxed": 0.93}, "barrier_eV": {"r²SCAN": 2.54, "HSE06": 2.87, "DD-PBE0": 3.07, "HISS": 3.46, "HSE06, relaxed": 2.87}, "barrier's_range_across_methods": {"eV": 0.91, "percent_of_their_mean": 31}, "zero-point_change_eV": -0.12, "rates": {"100 °C": {"prefactor_THz": 1100.0, "log10_of_the_rate_per_second": {"r²SCAN": -19.3, "HSE06": -23.7, "DD-PBE0": -26.5, "HISS": -31.7, "HSE06, relaxed": -23.7}, "range_in_decades": 12.3}, "250 °C": {"prefactor_THz": 640.0, "log10_of_the_rate_per_second": {"r²SCAN": -9.7, "HSE06": -12.8, "DD-PBE0": -14.8, "HISS": -18.5, "HSE06, relaxed": -12.8}, "range_in_decades": 8.8}, "400 °C": {"prefactor_THz": 520.0, "log10_of_the_rate_per_second": {"r²SCAN": -4.3, "HSE06": -6.8, "DD-PBE0": -8.3, "HISS": -11.2, "HSE06, relaxed": -6.8}, "range_in_decades": 6.8}}, "notes": ["At the saddle, in DD-PBE0 and HISS, two electrons are unpaired, though the structure was found without spin."]}]}], "note_on_the_runs": "A run of rough relaxations has up to four, with the time of all and the steps of the longest.", "run_times": ["rough r²SCAN relaxations of a search, in our DFT code, 6 runs (173 atoms): 214 to 312 s each on 8 vCPUs (AMD EPYC).", "rough r²SCAN bands, with their saddles and descents, in our DFT code, 67 runs (173 atoms): 112 to 4,233 s each on 8 vCPUs (AMD EPYC, Intel Xeon).", "rough r²SCAN relaxations of a search, in our DFT code, 8 runs (173 atoms): 218 to 1,303 s each on 4 vCPUs (AMD EPYC, Intel Xeon).", "rough r²SCAN bands, with their saddles and descents, in our DFT code (173 atoms): 515 s on 4 vCPUs (Intel Xeon).", "r²SCAN saddle search and single point, in our DFT code, 5 runs (173 atoms): 200 to 489 s each on 8 vCPUs (AMD EPYC, Intel Xeon).", "single points in HSE06, DD-PBE0, HISS, with the search for lower states, in our DFT code, 5 runs (173 atoms): 39 to 256 s each on one H100.", "HSE06 saddle search and single point, in our DFT code, 2 runs (173 atoms): 1,291 to 2,960 s each on 16 vCPUs (Intel Xeon).", "r²SCAN relaxation and single point, in our DFT code, 4 runs (173 atoms): 136 to 226 s each on 8 vCPUs (AMD EPYC).", "single points in HSE06, DD-PBE0, HISS, with the search for lower states, in our DFT code, 3 runs (173 atoms): 798 to 3,068 s each on 16 vCPUs (AMD EPYC, Intel Xeon).", "HSE06 relaxation and single point, in our DFT code, 2 runs (173 atoms): 25 to 28 s each on one H100.", "the whole cell's rough r²SCAN force constants, by finite differences, in our DFT code, 6 runs (173 atoms): 183 to 192 s each on one H100.", "HSE06 relaxation and single point, in our DFT code, 2 runs (173 atoms): 479 to 874 s each on 16 vCPUs (AMD EPYC, Intel Xeon).", "HSE06 saddle search and single point, in our DFT code, 2 runs (173 atoms): 28 to 29 s each on one H100."]}